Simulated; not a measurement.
{"formula": "Sc3CoGa5", "space_group": "P-62m", "property": "orbital make-up of the electronic states", "method": {"name": "r²SCAN, with Löwdin's projections of the states", "program": "our DFT code", "known_error": "In our tests on 61 crystals, our DFT code and VASP agreed within 0.05 eV on a centre and 1 point on a share nine times in ten, but another choice of orbitals often changes a share by 10 to 60% of itself, and typically moves a centre by 0.1 eV, or by 0.3 for an early metal's d and 0.7 for a metal's p."}, "notes": ["Our DFT code projects the states on free atoms' orbitals, made orthogonal by Löwdin's method, and our own script averages over energy, so counts and shares are approximate.", "A shell's centre is the mean energy of the middle 80% of its filled states, over all its element's atoms, and its marks are the means around their 10% and 90% points. Its count includes its share of the bonds, so a formally empty shell has one too.", "Energies are from the Fermi level, and states are counted down to −12 eV, or −17 for Sc 3d, Ga 4s and Ga 4p. A shell may have gaps between its marks, so its centre is a mean and needn't be a level. Weight in a distant band can pull a mark far out, and the centre too.", "Densities of states are of both spins, and are converged to about 5%, except beside narrow peaks and in dips. Those at the Fermi level are averaged over about 0.1 eV, so beside a steep edge they take in its tail.", "The rest of the states lies in shells that aren't named, such as most elements' outer s, or in no orbital, as between the atoms. Most metals' empty p shells aren't projected on, so their neighbours' counts and shares take in part of that weight.", "The d shell of Sc is wide enough to take in part of the neighbours' states, so its weight in the filled states and at the Fermi level can be too high."], "caution": "The crystal's structure or ground state is in some doubt; see the notes after the results.", "structure": {"cell": {"a": 6.574, "c": 4.014}, "sites": [["Sc", "3f", 0.403, 0, 0], ["Co", "1a", 0, 0, 0], ["Ga", "2d", "1/3", "2/3", 0.5], ["Ga", "3g", 0.7636, 0, 0.5]], "relaxed_in": "r²SCAN", "starting_structure": "a guess, made by putting other elements into another crystal's structure, and relaxing or resizing it with learned potentials"}, "values": {"filled_shells": {"Sc 3d": {"electrons_per_atom": 1.8, "centre_eV": -1.73, "lower_mark_eV": -5.7, "upper_mark_eV": -0.4}, "Co 3d": {"electrons_per_atom": 8.0, "centre_eV": -1.26, "lower_mark_eV": -2.5, "upper_mark_eV": -0.6}, "Ga 4s": {"electrons_per_atom": 1.0, "centre_eV": -6.81, "lower_mark_eV": -9.6, "upper_mark_eV": -2.7}, "Ga 4p": {"electrons_per_atom": 2.4, "centre_eV": -3.0, "lower_mark_eV": -7.6, "upper_mark_eV": -0.6}}, "states_at_the_fermi_level_per_eV_per_atom": 0.32, "mean_states_per_eV_per_atom_in_ranges_from_the_fermi_level": {"−1.5 to 0 eV": 0.89, "−0.3 to 0 eV": 0.41, "0 to 0.3 eV": 0.26, "0 to 1.5 eV": 0.39}, "shares_at_the_fermi_level_percent": {"Sc 3d": 42, "Ga 4p": 32, "Co 3d": 18, "Ga 4s": 3, "the rest": 5}, "states_at_the_fermi_level_per_eV_per_atom_of_its_element": {"Sc 3d": 0.4, "Co 3d": 0.51, "Ga 4s": 0.017, "Ga 4p": 0.18}}, "ground_state": {"method": "r²SCAN", "program": "our DFT code", "energy_above_hull_meV_per_atom": 0, "magnetic_order": "none"}, "notes_on_the_results": {"notes": ["Within 1.5 eV of the Fermi level the density of states, per eV and atom and averaged over about 0.1 eV, is highest (1.41) at −1.00 eV. It stays above half of that from −1.23 to −0.43 eV. Within 1.5 eV of the Fermi level it is lowest (0.24) at +0.25 eV.", "The remaining notes are on the crystal's structure and ground state.", "Learned potentials relaxed some other structures of this formula and put them higher, and DFT didn't calculate them, so one may still be lower."]}, "run_times": {"this_property": ["Our DFT code, r²SCAN single point with density of states (9 atoms, 324 k-points, 2,304-point k-mesh for the density of states): 25 s on 16 vCPUs (AMD EPYC)."]}}